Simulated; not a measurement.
{"material": "Ccce AuSn₄(001) on Fm-3m Rb₂Se(111)", "family": "metals on semiconductors and insulators", "design": {"substrate": "Rb2Se", "film": "AuSn4", "fit": 1}, "method": "One abrupt interface between two stoichiometric slabs in vacuum, at 0 K, with the film strained to the substrate. Indices are on the axes of each space group's standard setting. Each crystal was relaxed beforehand in r²SCAN+rVV10 in VASP. The learned potential PET-MAD ranked its faces and endings, and with D3 chose the arrangement, and but for magnetic metals and some other magnets set the film's thinning and inner displacements and each slab's far face, which DFT holds as they are. r²SCAN+rVV10 in our DFT code (PAW, 480 eV, dipole correction) relaxed up to 6 Å on each side of the interface, and the same atoms of each slab alone, for up to three pairs of endings. The values are those of the pair with the highest work of separation less the cost of its two cuts, which is the potential's less what the bare slabs gain in DFT. Band edges are those of the unstrained bulk crystals in HSE06, plus any spin–orbit shift from r²SCAN in VASP, lined up by the atoms' potentials in each slab's middle, and followed to the interface along any field there.", "check_against_measurements": {"summary": "The barriers were compared with published measurements on 249 pairs, whatever face was measured and with a pair's two barriers related by its measured gap, and were 0.45 eV off for electrons and 0.53 for holes (root mean square), with the largest misses on wide gaps. Their differences between two substrates under one metal beat predicting none, though for electrons only narrowly without the gaps of over 5 eV, but those between two metals on one substrate didn't: they were 0.44 eV off against 0.38, though 70% of those measured at 0.2 eV or more had the right sign. The works were compared with those of 62 pairs, mostly from liquid drops on ceramics or glass and then raised by 28% (the median by which the solid metals' calculated surface energies exceed their liquids' measured surface tensions), and were 0.76 J/m² too high on average, most of all on nitrides, SiC and diamond, and their differences were worse than predicting none (1.04 against 0.54 J/m²). The dipole is unchecked. Where two metals' barriers were calculated to differ by 0.65 eV or more, the measured difference was typically a third of that, so a ranking of metals is the calculation's, and may not hold in real contacts. The 25 electron barriers that were calculated at 0.6 eV or less, with 1.5 eV or more for holes, were 0.5 eV too low on average. About a fifth of the library was added after this comparison: most of its magnets, ordered alloys and semimetals, every crystal of over 24 atoms, and those with Pr, Nd or a noble gas. Eleven electron barriers with those metals, seven of them Cr's, were then 0.77 eV off, or 0.43 without Cr on BN, which was 2.2 eV too low. Three more were stopped unfinished.", "properties": {"electron barrier": {"bar": "missed, with an error in a change of substrate of 0.63 eV, against a bar of 0.40 and 1.31 for predicting no change", "least_change_taken_as_resolved": "0.65 eV"}, "hole barrier": {"bar": "missed, with an error in a change of substrate of 0.80 eV, against a bar of 0.40 and 1.71 for predicting no change", "least_change_taken_as_resolved": "0.8 eV"}}, "failed": {"a barrier's change between two metals on one substrate": "an error of 0.44 eV, against a bar of 0.40 and 0.38 for predicting no change", "work of separation": "an error in a change of 1.04 J/m², against a bar of 0.45 and 0.54 for predicting no change"}}, "known_limit": "Against measurements of liquid metals on crystals with a gap, this method's works of separation did worse than predicting no change. They are those of ideal, clean faces, and can be many times the measured ones, above all on diamond, SiC and nitrides. Our DFT code often warns that a k-mesh, which is shifted off Γ, lacks the crystal's symmetry. For 107 bulk crystals with that warning, the HSE06 gaps were within 0.1 eV of VASP's. Its effect on the slabs is untested.", "warnings": ["Nothing tests how far the two crystals would react in time, or whether this interface could be grown. Other faces, endings or oxygen contents can give very different values."], "substrate": {"formula": "Rb2Se", "space_group": "Fm-3m", "lattice_lengths_A": [7.993, 7.993, 7.993], "face": "(111)", "cells_in_the_ending": 1, "outer_planes_before_relaxing": "Rb, Se at 1.2 Å, Rb at 2.3 Å", "on_the_relaxed_bare_face": "each element's outermost atom lies at a depth of 0.0 Å for Rb and 1.2 Å for Se", "hse06_gap_eV": 2.63, "r2scan_rvv10_gap_without_spin_orbit_coupling_eV": 2.12, "spin_orbit_coupling_included": true, "bare_ionisation_energy_eV": 3.39, "bare_electron_affinity_eV": 0.76}, "film": {"formula": "AuSn4", "space_group": "Ccce", "lattice_lengths_A": [6.533, 11.803, 6.516], "face": "(001)", "cells_in_the_ending": 1, "outer_planes_before_relaxing": "Sn₂, Au at 1.1 Å, Sn₂ at 2.2 Å", "on_the_relaxed_bare_face": "each element's outermost atom lies at a depth of 0.0 Å for Sn and 1.4 Å for Au", "note": "The lattice lengths are the unstrained crystal's, and the bare levels the strained film's.", "bare_work_function_eV": 4.38}, "fit": "3 cells of AuSn₄(001) on 4 of Rb₂Se(111), with [3-10] along [10-1], in 110.6 Å² and 108 atoms; the film is strained by −0.1% and −4.2% in the plane and +2.4% along its normal", "values": {"electron_barrier_eV": 1.02, "hole_barrier_eV": 1.61, "work_of_separation_J_per_m2": 0.37, "shortest_distance_across_A": 2.77, "interface_dipole_eV": 2.61}, "standard_errors": {}, "definitions": {"electron_barrier_eV": "The substrate's conduction edge less the Fermi level.", "hole_barrier_eV": "The Fermi level less the substrate's valence edge.", "work_of_separation_J_per_m2": "The energy to part the interface into two relaxed slabs, with the film still strained.", "shortest_distance_across_A": "The shortest distance between an atom of the substrate and one of the film.", "interface_dipole_eV": "How far joining raises the film's levels against the substrate's, from where a common vacuum level puts them."}, "search": ["the learned potential PET-MAD, with D3's dispersion, relaxed 32 placings, and has a work of separation of 0.41 J/m² for this one", "Rb₂Se ends, before relaxing and in one cell of its face, in Rb, Se at 1.2 Å, Rb at 2.3 Å", "AuSn₄ ends, before relaxing and in one cell of its face, in Sn₂, Au at 1.1 Å, Sn₂ at 2.2 Å"], "other_endings": [], "bonding": "shortest distance across 2.77 Å (Sn–Se, the film's atom first); contacts within 1.17 times their covalent radii and 0.7 Å of both atoms' shortest: Sn–Se 1.8 per nm² at 2.77–2.86 Å, Sn–Rb 9.0 per nm² at 3.38–4.06 Å, Au–Rb 1.8 per nm² at 3.64–3.70 Å", "structure": {"cell_A": [[11.303, 0.0, 0.0], [-5.652, 9.789, 0.0], [0.0, 0.0, 44.8]], "symbols": "Rb Se Rb Rb Se Rb Rb Se Rb Rb Se Rb Rb Se Rb Rb Se Rb Rb Se Rb Rb Se Rb Rb Se Rb Rb Se Rb Rb Se Rb Rb Se Rb Rb Se Rb Rb Se Rb Rb Se Rb Rb Se Rb Sn Sn Au Sn Sn Sn Sn Au Sn Sn Sn Sn Au Sn Sn Sn Sn Au Sn Sn Sn Sn Au Sn Sn Sn Sn Au Sn Sn Sn Sn Au Sn Sn Sn Sn Au Sn Sn Sn Sn Au Sn Sn Sn Sn Au Sn Sn Sn Sn Au Sn Sn Sn Sn Au Sn Sn", "substrate_atoms": 48, "positions_from_the_learned_potential_A": [[-0.0, 3.27, 6.97], [-0.0, 0.01, 8.15], [2.83, 1.64, 9.35], [0.0, 0.0, 11.65], [2.83, 1.63, 12.8], [0.0, 3.26, 13.96], [2.83, 1.63, 16.26], [0.0, 3.26, 17.42], [0.0, 0.0, 18.57], [0.08, 3.24, 21.07], [0.04, 0.11, 22.41], [3.44, 1.25, 23.82], [-2.83, 8.16, 6.97], [-2.83, 4.9, 8.15], [0.0, 6.53, 9.35], [-2.83, 4.89, 11.65], [0.0, 6.53, 12.8], [-2.83, 8.16, 13.96], [0.0, 6.53, 16.26], [-2.83, 8.16, 17.42], [-2.83, 4.89, 18.57], [-2.92, 8.29, 20.88], [8.34, 5.01, 21.8], [-0.21, 6.57, 22.65], [5.65, 3.27, 6.97], [5.65, 0.01, 8.15], [8.48, 1.64, 9.35], [5.65, 0.0, 11.65], [8.48, 1.63, 12.8], [5.65, 3.26, 13.96], [8.48, 1.63, 16.26], [5.65, 3.26, 17.42], [5.65, 0.0, 18.57], [5.53, 3.32, 20.94], [0.06, 9.76, 21.78], [8.32, 1.82, 22.68], [2.82, 8.16, 6.97], [2.82, 4.9, 8.15], [5.65, 6.53, 9.35], [2.83, 4.89, 11.65], [5.65, 6.53, 12.8], [2.83, 8.16, 13.96], [5.65, 6.53, 16.26], [2.83, 8.16, 17.42], [2.83, 4.89, 18.57], [2.93, 8.12, 21.11], [2.82, 4.81, 22.54], [5.86, 6.55, 23.66], [3.26, 8.44, 37.83], [5.74, 5.99, 37.83], [10.15, 0.69, 36.48], [1.59, 0.57, 35.75], [1.75, 4.08, 35.75], [4.26, 8.65, 34.42], [4.72, 5.79, 34.43], [1.66, 2.33, 33.4], [-5.18, 9.74, 32.3], [2.85, 4.71, 32.3], [3.3, 8.11, 31.15], [5.68, 6.34, 31.16], [10.2, 0.65, 30.08], [1.49, 0.59, 28.87], [1.92, 4.05, 28.99], [4.49, 8.74, 27.6], [4.55, 5.73, 27.44], [1.6, 2.41, 26.69], [-0.04, 0.64, 25.25], [2.56, 4.64, 25.32], [3.26, 1.92, 37.83], [0.09, 9.25, 37.83], [4.5, 3.95, 36.48], [7.24, 3.83, 35.75], [-3.9, 7.34, 35.75], [4.26, 2.12, 34.42], [-0.94, 9.05, 34.43], [7.31, 5.59, 33.4], [6.13, 3.21, 32.3], [-2.8, 7.97, 32.3], [3.3, 1.58, 31.15], [0.03, 9.6, 31.16], [4.51, 3.96, 30.03], [7.06, 3.8, 28.98], [-3.83, 7.48, 29.01], [4.35, 2.31, 27.6], [-1.11, 9.12, 27.81], [7.36, 5.66, 26.94], [6.31, 3.46, 25.64], [-2.34, 7.5, 25.64], [-2.39, 5.18, 37.83], [0.09, 2.72, 37.83], [-1.16, 7.22, 36.48], [1.59, 7.1, 35.75], [7.4, 0.82, 35.75], [-1.39, 5.39, 34.42], [-0.94, 2.53, 34.43], [1.66, 8.85, 33.4], [0.48, 6.48, 32.3], [8.5, 1.44, 32.3], [-2.35, 4.84, 31.15], [0.03, 3.08, 31.16], [-1.18, 7.26, 30.07], [1.46, 6.93, 29.03], [7.59, 0.96, 29.18], [-1.27, 5.51, 27.85], [-0.98, 2.55, 27.91], [1.68, 8.94, 27.15], [0.6, 6.79, 25.95], [8.45, 1.35, 26.02]], "relaxed_positions_A": [[-0.0, 3.27, 6.97], [-0.0, 0.01, 8.15], [2.83, 1.64, 9.35], [0.0, 0.0, 11.65], [2.83, 1.63, 12.8], [0.0, 3.26, 13.96], [2.83, 1.63, 16.26], [0.0, 3.26, 17.42], [0.0, 0.0, 18.57], [0.09, 3.22, 21.12], [0.07, 0.07, 22.42], [3.51, 1.24, 23.9], [-2.83, 8.16, 6.97], [-2.83, 4.9, 8.15], [0.0, 6.53, 9.35], [-2.83, 4.89, 11.65], [0.0, 6.53, 12.8], [-2.83, 8.16, 13.96], [0.0, 6.53, 16.26], [-2.83, 8.16, 17.42], [-2.83, 4.89, 18.57], [-2.92, 8.27, 20.91], [8.34, 4.97, 21.79], [-0.22, 6.55, 22.62], [5.65, 3.27, 6.97], [5.65, 0.01, 8.15], [8.48, 1.64, 9.35], [5.65, 0.0, 11.65], [8.48, 1.63, 12.8], [5.65, 3.26, 13.96], [8.48, 1.63, 16.26], [5.65, 3.26, 17.42], [5.65, 0.0, 18.57], [5.51, 3.31, 20.95], [0.06, 9.75, 21.76], [8.32, 1.79, 22.66], [2.82, 8.16, 6.97], [2.82, 4.9, 8.15], [5.65, 6.53, 9.35], [2.83, 4.89, 11.65], [5.65, 6.53, 12.8], [2.83, 8.16, 13.96], [5.65, 6.53, 16.26], [2.83, 8.16, 17.42], [2.83, 4.89, 18.57], [2.94, 8.09, 21.15], [2.83, 4.79, 22.6], [5.84, 6.55, 23.68], [3.26, 8.38, 37.81], [5.74, 5.92, 37.81], [10.14, 0.63, 36.46], [1.58, 0.51, 35.73], [1.75, 4.02, 35.73], [4.26, 8.58, 34.4], [4.71, 5.72, 34.41], [1.66, 2.26, 33.38], [-5.18, 9.68, 32.28], [2.85, 4.64, 32.28], [3.3, 8.04, 31.13], [5.67, 6.27, 31.14], [10.24, 0.56, 30.06], [1.52, 0.56, 28.87], [1.9, 4.09, 29.06], [4.58, 8.73, 27.53], [4.51, 5.68, 27.41], [1.6, 2.43, 26.75], [-0.04, 0.73, 25.2], [2.42, 4.68, 25.34], [3.26, 1.85, 37.81], [0.08, 9.18, 37.81], [4.49, 3.89, 36.46], [7.24, 3.77, 35.73], [-3.9, 7.28, 35.73], [4.26, 2.06, 34.4], [-0.94, 8.99, 34.41], [7.31, 5.52, 33.38], [6.12, 3.15, 32.28], [-2.8, 7.9, 32.28], [3.3, 1.52, 31.13], [0.02, 9.54, 31.14], [4.51, 3.92, 30.03], [7.08, 3.75, 28.96], [-3.8, 7.44, 29.03], [4.38, 2.39, 27.55], [-1.18, 9.16, 27.84], [7.34, 5.66, 26.94], [6.4, 3.46, 25.62], [-2.43, 7.59, 25.65], [-2.39, 5.12, 37.81], [0.08, 2.66, 37.81], [-1.16, 7.15, 36.46], [1.58, 7.03, 35.73], [7.4, 0.75, 35.73], [-1.39, 5.32, 34.4], [-0.94, 2.46, 34.41], [1.66, 8.79, 33.38], [0.47, 6.41, 32.28], [8.5, 1.38, 32.28], [-2.35, 4.78, 31.13], [0.02, 3.01, 31.14], [-1.17, 7.18, 30.08], [1.43, 6.97, 29.0], [7.61, 0.91, 29.22], [-1.27, 5.54, 27.79], [-0.98, 2.57, 27.97], [1.71, 8.98, 27.12], [0.54, 6.91, 25.89], [8.49, 1.39, 26.03]], "largest_force_eV_per_A": 0.026}, "run_times": ["structure search with the learned potential PET-MAD and D3 (108 atoms): 164 s on 16 vCPUs (AMD EPYC).", "r²SCAN+rVV10 potentials and edges of a bulk crystal in our DFT code (3 atoms): 5 s on 16 vCPUs (AMD EPYC).", "HSE06 band edges of a bulk crystal in our DFT code (3 atoms): 5 s on 16 vCPUs (AMD EPYC).", "r²SCAN+rVV10 relaxation of a slab in our DFT code, 3 runs (48 to 108 atoms): 25 to 662 s each on 16 vCPUs (AMD EPYC, Intel Xeon).", "r²SCAN+rVV10 single point of a slab in our DFT code (108 atoms): 341 s on 60 vCPUs (Intel Xeon).", "r²SCAN+rVV10 single point of a slab in our DFT code, 2 runs (48 to 60 atoms): 65 to 119 s each on 16 vCPUs (AMD EPYC)."]}